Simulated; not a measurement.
{"material": "P-6m2 WN(10-10) on P4/nmm BaZrN₂(001)", "family": "metals on semiconductors and insulators", "design": {"substrate": "BaZrN2", "film": "WN", "fit": 1}, "method": "One abrupt interface between two stoichiometric slabs in vacuum, at 0 K, with the film strained to the substrate. Indices are on the axes of each space group's standard setting. Each crystal was relaxed beforehand in r²SCAN+rVV10 in VASP. The learned potential PET-MAD ranked its faces and endings, and with D3 chose the arrangement, and but for magnetic metals and some other magnets set the film's thinning and inner displacements and each slab's far face, which DFT holds as they are. r²SCAN+rVV10 in our DFT code (PAW, 480 eV, dipole correction) relaxed up to 6 Å on each side of the interface, and the same atoms of each slab alone, for up to three pairs of endings. The values are those of the pair with the highest work of separation less the cost of its two cuts, which is the potential's less what the bare slabs gain in DFT. Band edges are those of the unstrained bulk crystals in HSE06, plus any spin–orbit shift from r²SCAN in VASP, lined up by the atoms' potentials in each slab's middle, and followed to the interface along any field there.", "check_against_measurements": {"summary": "The barriers were compared with published measurements on 249 pairs, whatever face was measured and with a pair's two barriers related by its measured gap, and were 0.45 eV off for electrons and 0.53 for holes (root mean square), with the largest misses on wide gaps. Their differences between two substrates under one metal beat predicting none, though for electrons only narrowly without the gaps of over 5 eV, but those between two metals on one substrate didn't: they were 0.44 eV off against 0.38, though 70% of those measured at 0.2 eV or more had the right sign. The works were compared with those of 62 pairs, mostly from liquid drops on ceramics or glass and then raised by 28% (the median by which the solid metals' calculated surface energies exceed their liquids' measured surface tensions), and were 0.76 J/m² too high on average, most of all on nitrides, SiC and diamond, and their differences were worse than predicting none (1.04 against 0.54 J/m²). The dipole is unchecked. Where two metals' barriers were calculated to differ by 0.65 eV or more, the measured difference was typically a third of that, so a ranking of metals is the calculation's, and may not hold in real contacts. The 25 electron barriers that were calculated at 0.6 eV or less, with 1.5 eV or more for holes, were 0.5 eV too low on average. About a fifth of the library was added after this comparison: most of its magnets, ordered alloys and semimetals, every crystal of over 24 atoms, and those with Pr, Nd or a noble gas. Eleven electron barriers with those metals, seven of them Cr's, were then 0.77 eV off, or 0.43 without Cr on BN, which was 2.2 eV too low. Three more were stopped unfinished.", "properties": {"electron barrier": {"bar": "missed, with an error in a change of substrate of 0.63 eV, against a bar of 0.40 and 1.31 for predicting no change", "least_change_taken_as_resolved": "0.65 eV"}, "hole barrier": {"bar": "missed, with an error in a change of substrate of 0.80 eV, against a bar of 0.40 and 1.71 for predicting no change", "least_change_taken_as_resolved": "0.8 eV"}}, "failed": {"a barrier's change between two metals on one substrate": "an error of 0.44 eV, against a bar of 0.40 and 0.38 for predicting no change", "work of separation": "an error in a change of 1.04 J/m², against a bar of 0.45 and 0.54 for predicting no change"}}, "known_limit": "Against measurements of liquid metals on crystals with a gap, this method's works of separation did worse than predicting no change. They are those of ideal, clean faces, and can be many times the measured ones, above all on diamond, SiC and nitrides.", "warnings": ["Nothing tests how far the two crystals would react in time, or whether this interface could be grown. Other faces, endings or oxygen contents can give very different values."], "caution": "Some of these results are doubtful; see the notes after them.", "substrate": {"formula": "BaZrN2", "space_group": "P4/nmm", "lattice_lengths_A": [4.163, 4.163, 8.362], "face": "(001)", "cells_in_the_ending": 1, "outer_planes_before_relaxing": "BaN, Zr at 2.2 Å, N₂ at 2.9 Å", "on_the_relaxed_bare_face": "each element's outermost atom lies at a depth of 0.0 Å for Ba, 0.3 Å for N and 2.2 Å for Zr", "hse06_gap_eV": 1.98, "r2scan_rvv10_gap_without_spin_orbit_coupling_eV": 1.43, "spin_orbit_coupling_included": true, "bare_ionisation_energy_eV": 2.73, "bare_electron_affinity_eV": 0.74}, "film": {"formula": "WN", "space_group": "P-6m2", "lattice_lengths_A": [2.845, 2.845, 2.888], "face": "(10-10)", "cells_in_the_ending": 1, "outer_planes_before_relaxing": "N, W at 0.8 Å, N at 2.5 Å", "on_the_relaxed_bare_face": "each element's outermost atom lies at a depth of 0.0 Å for N and 0.7 Å for W", "note": "The lattice lengths are the unstrained crystal's, and the bare levels the strained film's.", "bare_work_function_eV": 5.07}, "fit": "2 cells of WN(10-10) on 1 of BaZrN₂(001), with [1-213] along [100], in 17.3 Å² and 44 atoms; the film is strained by +3.5% and +1.9% in the plane and −1.8% along its normal", "values": {"electron_barrier_eV": 1.67, "hole_barrier_eV": 0.32, "work_of_separation_J_per_m2": 0.95, "shortest_distance_across_A": 3.1, "interface_dipole_eV": 2.67}, "standard_errors": {"electron_barrier_eV": 0.2, "hole_barrier_eV": 0.2, "interface_dipole_eV": 0.2}, "definitions": {"electron_barrier_eV": "The substrate's conduction edge less the Fermi level.", "hole_barrier_eV": "The Fermi level less the substrate's valence edge.", "work_of_separation_J_per_m2": "The energy to part the interface into two relaxed slabs, with the film still strained.", "shortest_distance_across_A": "The shortest distance between an atom of the substrate and one of the film.", "interface_dipole_eV": "How far joining raises the film's levels against the substrate's, from where a common vacuum level puts them.", "standard_errors": "Rough allowances for tied endings, a field in a slab, charge in r²SCAN's bands or a semimetal's gap on the k-mesh. They aren't statistical, and leave out the method's own error."}, "search": ["the learned potential PET-MAD, with D3's dispersion, relaxed 32 placings, and has a work of separation of 1.21 J/m² for this one", "BaZrN₂ ends, before relaxing and in one cell of its face, in BaN, Zr at 2.2 Å, N₂ at 2.9 Å", "WN ends, before relaxing and in one cell of its face, in N, W at 0.8 Å, N at 2.5 Å"], "other_endings": [], "bonding": "shortest distance across 3.10 Å (N–Ba, the film's atom first); contacts within 1.17 times their covalent radii and 0.7 Å of both atoms' shortest: N–Ba 11.5 per nm² at 3.10 Å, W–Ba 5.8 per nm² at 3.59 Å", "structure": {"cell_A": [[4.163, 0.0, 0.0], [0.0, 4.163, 0.0], [0.0, 0.0, 50.4]], "symbols": "Ba N Zr N N Zr N Ba Ba N Zr N N Zr N Ba Ba N Zr N N Zr N Ba W N W N W N W N W N W N W N W N W N W N", "substrate_atoms": 24, "positions_from_the_learned_potential_A": [[0.01, 2.08, 7.2], [2.08, 4.16, 7.55], [2.08, 4.16, 9.52], [0.0, 4.16, 10.26], [2.08, 2.08, 10.26], [4.16, 2.08, 10.98], [0.0, 2.08, 12.97], [2.08, 0.0, 13.15], [0.0, 2.08, 15.7], [2.08, 0.0, 15.88], [2.08, 0.0, 17.87], [0.0, 0.0, 18.61], [2.08, 2.08, 18.61], [0.0, 2.08, 19.34], [0.0, 2.08, 21.33], [2.08, 0.0, 21.51], [0.0, 2.08, 24.06], [2.08, 0.0, 24.24], [2.08, 0.0, 26.24], [4.16, 4.16, 26.91], [2.08, 2.08, 26.92], [4.16, 2.08, 27.69], [0.04, 2.15, 29.62], [1.97, 4.02, 30.25], [0.67, 2.74, 43.2], [0.68, 0.66, 42.55], [3.8, 1.7, 40.92], [3.8, 3.78, 40.08], [0.67, 2.74, 38.47], [0.67, 0.66, 37.67], [3.79, 1.7, 36.04], [3.8, 3.77, 35.29], [0.68, 2.74, 33.65], [0.7, 0.63, 32.96], [2.76, 0.66, 43.2], [2.76, 2.74, 42.55], [1.72, 3.78, 40.92], [1.71, 1.7, 40.08], [2.75, 0.66, 38.47], [2.75, 2.74, 37.67], [1.71, 3.78, 36.05], [1.71, 1.7, 35.29], [2.76, 0.66, 33.68], [2.73, 2.75, 32.96]], "relaxed_positions_A": [[0.01, 2.08, 7.2], [2.08, 4.16, 7.55], [2.08, 4.16, 9.52], [0.0, 4.16, 10.26], [2.08, 2.08, 10.26], [4.16, 2.08, 10.98], [0.0, 2.08, 12.97], [2.08, 0.0, 13.15], [0.0, 2.08, 15.7], [2.08, 0.0, 15.88], [2.08, 0.0, 17.87], [0.0, 0.0, 18.61], [2.08, 2.08, 18.61], [0.0, 2.08, 19.34], [0.0, 2.08, 21.33], [2.08, 0.0, 21.51], [0.0, 2.08, 24.06], [2.08, 0.0, 24.24], [2.09, 0.01, 26.25], [4.18, 4.18, 26.94], [2.1, 2.1, 26.94], [4.18, 2.1, 27.72], [0.08, 2.17, 29.67], [2.02, 4.08, 30.2], [0.64, 2.71, 43.18], [0.64, 0.62, 42.53], [3.77, 1.67, 40.9], [3.76, 3.75, 40.06], [0.64, 2.71, 38.45], [0.64, 0.62, 37.66], [3.75, 1.66, 36.0], [3.78, 3.73, 35.27], [0.64, 2.71, 33.61], [0.66, 0.59, 32.91], [2.72, 0.63, 43.18], [2.72, 2.71, 42.53], [1.69, 3.75, 40.9], [1.68, 1.67, 40.06], [2.72, 0.63, 38.45], [2.72, 2.71, 37.66], [1.69, 3.76, 36.0], [1.66, 1.69, 35.27], [2.71, 0.62, 33.65], [2.68, 2.73, 32.91]], "largest_force_eV_per_A": 0.048}, "notes_on_the_results": {"warnings": ["The Fermi level has reached r²SCAN's own valence band, whose carriers hold it back, so the barriers are less sure. The edges are read just behind the relaxed atoms."]}, "run_times": ["structure search with the learned potential PET-MAD and D3 (44 atoms): 113 s on 16 vCPUs (AMD EPYC).", "r²SCAN+rVV10 potentials and edges of a bulk crystal in our DFT code (8 atoms): 4 s on 16 vCPUs (AMD EPYC).", "HSE06 band edges of a bulk crystal in our DFT code (8 atoms): 23 s on 16 vCPUs (AMD EPYC).", "r²SCAN+rVV10 relaxation of a slab in our DFT code, 3 runs (20 to 44 atoms): 22 to 73 s each on 16 vCPUs (AMD EPYC).", "r²SCAN+rVV10 single point of a slab in our DFT code, 3 runs (20 to 44 atoms): 11 to 106 s each on 16 vCPUs (AMD EPYC, Intel Xeon)."]}